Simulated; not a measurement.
{"material": "I-42m Ag₂BaGeS₄(110) on R-3c Al₂O₃(0001)", "family": "junctions of semiconductors and insulators", "design": {"substrate": "Al2O3", "film": "Ag2BaGeS4", "fit": 1}, "method": "One abrupt interface between two stoichiometric slabs in vacuum, at 0 K, with the film strained to the substrate. Indices are on the axes of each space group's standard setting. Each crystal was relaxed beforehand in r²SCAN+rVV10 in VASP. The learned potential PET-MAD ranked its faces and endings, and with D3 chose the arrangement, and but for magnetic metals and some other magnets set the film's thinning and inner displacements and each slab's far face, which DFT holds as they are. r²SCAN+rVV10 in our DFT code (PAW, 480 eV, dipole correction) relaxed up to 6 Å on each side of the interface, and the same atoms of each slab alone, for up to three pairs of endings. The values are those of the pair with the highest work of separation less the cost of its two cuts, which is the potential's less what the bare slabs gain in DFT. Band edges are those of the unstrained bulk crystals in HSE06, plus any spin–orbit shift from r²SCAN in VASP, lined up by the atoms' potentials in each slab's middle, and followed to the interface along any field there.", "check_against_measurements": {"summary": "The valence offsets were compared with published measurements on 103 pairs, whatever face was measured, and the conduction offsets on 40, many of them derived from measured gaps. They were 0.91 and 0.93 eV off (root mean square). Half of the valence offsets were within 0.38 eV, but 19 missed by over 1 eV, and the worst by 3.9 eV. Sorted afterwards, those with a face that is said to be made neutral by a partly filled plane, or with a warning of a field, did no better than predicting no change, and those with a gap of over 6 eV were about 1.2 eV off. The work and the dipole are unchecked. About a fifth of the library was added after this comparison: most of its magnets, ordered alloys and semimetals, every crystal of over 24 atoms, and those with Pr, Nd or a noble gas.", "properties": {"valence offset": {"bar": "missed, with a mean error in a change of 0.92 eV, against a bar of 0.35 and 1.76 for predicting no change", "least_change_taken_as_resolved": "0.95 eV"}, "conduction offset": {"bar": "missed, with a mean error in a change of 0.70 eV, against a bar of 0.35 and 1.42 for predicting no change", "least_change_taken_as_resolved": "0.95 eV"}}}, "known_limit": "Our DFT code often warns that a k-mesh, which is shifted off Γ, lacks the crystal's symmetry. For 107 bulk crystals with that warning, the HSE06 gaps were within 0.1 eV of VASP's. Its effect on the slabs is untested.", "warnings": ["Nothing tests how far the two crystals would react in time, or whether this interface could be grown. Other faces, endings or oxygen contents can give very different values."], "caution": "Some of these results are doubtful; see the notes after them.", "substrate": {"formula": "Al2O3", "space_group": "R-3c", "lattice_lengths_A": [4.749, 4.749, 12.952], "face": "(0001)", "cells_in_the_ending": 1, "outer_planes_before_relaxing": "Al, O₃ at 0.8 Å, Al at 1.7 Å, Al at 2.2 Å", "on_the_relaxed_bare_face": "each element's outermost atom lies at a depth of 0.0 Å for Al and 0.2 Å for O", "hse06_gap_eV": 8.2, "r2scan_rvv10_gap_without_spin_orbit_coupling_eV": 7.18, "spin_orbit_coupling_included": false, "bare_ionisation_energy_eV": 7.6, "bare_electron_affinity_eV": -0.59}, "film": {"formula": "Ag2BaGeS4", "space_group": "I-42m", "lattice_lengths_A": [6.813, 6.813, 8.001], "face": "(110)", "cells_in_the_ending": 1, "outer_planes_before_relaxing": "Ag, S at 0.6 Å, BaGeS₂ at 2.4 Å (the cut goes through a plane of Ag₂, and leaves it partly filled, with Ag)", "on_the_relaxed_bare_face": "each element's outermost atom lies at a depth of 0.0 Å for S, 0.2 Å for Ag, 1.9 Å for Ge and 2.1 Å for Ba", "note": "The lattice lengths are the unstrained crystal's, and the bare levels the strained film's.", "hse06_gap_eV": 1.63, "r2scan_rvv10_gap_without_spin_orbit_coupling_eV": 0.98, "spin_orbit_coupling_included": true, "bare_ionisation_energy_eV": 4.94, "bare_electron_affinity_eV": 3.31}, "fit": "2 cells of Ag₂BaGeS₄(110) on 4 of Al₂O₃(0001), with [001] along [10-10], in 78.1 Å² and 240 atoms; the film is strained by +2.8% and −1.4% in the plane and −0.3% along its normal", "values": {"valence_offset_eV": 3.73, "conduction_offset_eV": -2.84, "work_of_separation_J_per_m2": 0.9, "shortest_distance_across_A": 2.26, "interface_dipole_eV": 1.06, "alignment": "straddling (type I), with the lower conduction edge in Ag₂BaGeS₄ and the higher valence edge in Ag₂BaGeS₄"}, "standard_errors": {}, "definitions": {"valence_offset_eV": "The film's valence edge less the substrate's.", "conduction_offset_eV": "The film's conduction edge less the substrate's.", "work_of_separation_J_per_m2": "The energy to part the interface into two relaxed slabs, with the film still strained.", "shortest_distance_across_A": "The shortest distance between an atom of the substrate and one of the film.", "interface_dipole_eV": "How far joining raises the film's levels against the substrate's, from where a common vacuum level puts them."}, "search": ["the learned potential PET-MAD, with D3's dispersion, relaxed 32 placings, and has a work of separation of 0.89 J/m² for this one", "Al₂O₃ ends, before relaxing and in one cell of its face, in Al, O₃ at 0.8 Å, Al at 1.7 Å, Al at 2.2 Å", "Ag₂BaGeS₄ ends, before relaxing and in one cell of its face, in Ag, S at 0.6 Å, BaGeS₂ at 2.4 Å (the cut goes through a plane of Ag₂, and leaves it partly filled, with Ag)"], "other_endings": [], "bonding": "shortest distance across 2.26 Å (Ag–O, the film's atom first); contacts within 1.17 times their covalent radii and 0.7 Å of both atoms' shortest: Ag–O 2.6 per nm² at 2.26–2.34 Å, S–Al 2.6 per nm² at 2.27–2.33 Å", "structure": {"cell_A": [[0.0, 8.226, 0.0], [-9.498, 0.0, 0.0], [0.0, 0.0, 53.76]], "symbols": "Al O O O Al Al O O O Al Al O O O Al Al O O O Al Al O O O Al Al O O O Al Al O O O Al Al O O O Al Al O O O Al Al O O O Al Al O O O Al Al O O O Al Al O O O Al Al O O O Al Al O O O Al Al O O O Al Al O O O Al Al O O O Al Al O O O Al Al O O O Al Al O O O Al Al O O O Al Al O O O Al Al O O O Al Al O O O Al Al O O O Al Al O O O Al Al O O O Al Al O O O Al Al O O O Al Al O O O Al Al O O O Al Ag S Ba Ge S S S Ag Ag S Ba Ge S S S Ag Ag S Ba Ge S S S Ag Ag S Ba Ge S S S Ag Ag S Ba Ge S S S Ag Ag S Ba Ge S S S Ag Ag S Ba Ge S S S Ag Ag S Ba Ge S S S Ag Ag S Ba Ge S S S Ag Ag S Ba Ge S S S Ag", "substrate_atoms": 160, "positions_from_the_learned_potential_A": [[-4.75, 2.74, 6.53], [-3.95, 1.27, 6.72], [-3.87, 4.17, 6.72], [-1.68, 2.78, 6.72], [-2.37, 1.37, 7.6], [-7.12, 4.11, 7.87], [-3.11, 0.09, 8.87], [-0.9, 1.37, 8.87], [-3.11, 2.65, 8.87], [-4.75, 2.74, 9.74], [-2.37, 1.37, 10.2], [-4.02, 4.0, 11.04], [-6.2, 2.74, 11.04], [-4.02, 1.48, 11.04], [-2.37, 4.11, 11.88], [-4.75, 2.74, 12.36], [-3.1, 2.85, 13.2], [-5.67, 4.11, 13.2], [-0.73, 1.26, 13.2], [-2.37, 1.37, 14.04], [-4.75, 0.0, 14.52], [-1.65, 2.63, 15.36], [-3.83, 1.37, 15.36], [-1.65, 0.11, 15.36], [-4.75, 2.74, 16.2], [-2.37, 1.37, 16.68], [-5.48, 1.48, 17.52], [-3.29, 2.74, 17.52], [-5.48, 4.0, 17.52], [-2.34, 4.11, 18.38], [-4.75, 2.74, 18.74], [-4.04, 1.32, 19.73], [-3.92, 4.04, 19.77], [-1.66, 2.84, 19.68], [-2.33, 1.36, 20.68], [-4.74, 8.22, 21.03], [-3.14, 0.09, 21.83], [-0.88, 1.4, 21.85], [-3.12, 2.69, 21.84], [-4.8, 2.77, 21.39], [-7.12, 6.86, 6.53], [-6.32, 5.38, 6.72], [-6.25, 0.06, 6.72], [-4.05, 6.89, 6.72], [-4.75, 5.48, 7.6], [-9.5, 8.23, 7.87], [-5.49, 4.2, 8.87], [-3.27, 5.48, 8.87], [-5.49, 6.76, 8.87], [-7.12, 6.85, 9.74], [-4.75, 5.48, 10.2], [-6.4, 8.11, 11.04], [-8.58, 6.85, 11.04], [-6.4, 5.6, 11.04], [-4.75, 8.23, 11.88], [-7.12, 6.85, 12.36], [-5.48, 6.97, 13.2], [-8.04, 8.23, 13.2], [-3.1, 5.37, 13.2], [-4.75, 5.48, 14.04], [-7.12, 4.11, 14.52], [-4.02, 6.74, 15.36], [-6.2, 5.48, 15.36], [-4.02, 4.22, 15.36], [-7.12, 6.85, 16.2], [-4.75, 5.48, 16.68], [-7.85, 5.6, 17.52], [-5.67, 6.85, 17.52], [-7.85, 8.11, 17.52], [-4.74, 8.2, 18.38], [-7.14, 6.85, 18.75], [-6.4, 5.45, 19.72], [-6.3, 8.17, 19.76], [-4.03, 6.98, 19.67], [-4.73, 5.52, 20.71], [-7.18, 4.14, 20.98], [-5.57, 4.24, 21.83], [-3.23, 5.44, 21.76], [-5.5, 6.81, 21.82], [-7.18, 6.9, 21.39], [-9.5, 2.74, 6.53], [-8.69, 1.27, 6.72], [-8.62, 4.17, 6.72], [-6.43, 2.78, 6.72], [-7.12, 1.37, 7.6], [-2.37, 4.11, 7.87], [-7.86, 0.09, 8.87], [-5.65, 1.37, 8.87], [-7.86, 2.65, 8.87], [-9.5, 2.74, 9.74], [-7.12, 1.37, 10.2], [-8.77, 4.0, 11.04], [-1.45, 2.74, 11.04], [-8.77, 1.48, 11.04], [-7.12, 4.11, 11.88], [-9.5, 2.74, 12.36], [-7.85, 2.85, 13.2], [-0.92, 4.11, 13.2], [-5.48, 1.26, 13.2], [-7.12, 1.37, 14.04], [-9.5, 0.0, 14.52], [-6.4, 2.63, 15.36], [-8.58, 1.37, 15.36], [-6.4, 0.11, 15.36], [-0.0, 2.74, 16.2], [-7.12, 1.37, 16.68], [-0.73, 1.48, 17.52], [-8.04, 2.74, 17.52], [-0.73, 4.0, 17.52], [-7.15, 4.11, 18.38], [-9.49, 2.74, 18.87], [-8.77, 1.25, 19.67], [-8.58, 4.13, 19.66], [-6.3, 2.84, 19.74], [-7.19, 1.38, 20.77], [-0.06, 0.02, 21.06], [-7.97, 0.12, 21.88], [-5.63, 1.33, 21.8], [-7.86, 2.72, 21.74], [-9.43, 2.76, 22.44], [-2.37, 6.86, 6.53], [-1.57, 5.38, 6.72], [-1.5, 0.06, 6.72], [-8.8, 6.89, 6.72], [-9.5, 5.48, 7.6], [-4.75, 8.23, 7.87], [-0.74, 4.2, 8.87], [-8.02, 5.48, 8.87], [-0.74, 6.76, 8.87], [-2.37, 6.85, 9.74], [-0.0, 5.48, 10.2], [-1.65, 8.11, 11.04], [-3.83, 6.85, 11.04], [-1.65, 5.6, 11.04], [-0.0, 8.23, 11.88], [-2.37, 6.85, 12.36], [-0.73, 6.97, 13.2], [-3.29, 8.23, 13.2], [-7.85, 5.37, 13.2], [-0.0, 5.48, 14.04], [-2.37, 4.11, 14.52], [-8.77, 6.74, 15.36], [-1.45, 5.48, 15.36], [-8.77, 4.22, 15.36], [-2.37, 6.85, 16.2], [-9.5, 5.48, 16.68], [-3.1, 5.6, 17.52], [-0.92, 6.85, 17.52], [-3.1, 8.11, 17.52], [-0.01, 0.03, 18.39], [-2.36, 6.85, 18.86], [-1.63, 5.36, 19.69], [-1.45, 8.22, 19.69], [-8.69, 6.92, 19.81], [-0.05, 5.47, 20.81], [-2.33, 4.11, 21.01], [-0.79, 4.17, 21.89], [-8.01, 5.45, 21.85], [-0.79, 6.83, 21.91], [-2.45, 6.82, 22.44], [-5.74, 5.94, 47.06], [-8.23, 2.5, 47.23], [-8.56, 7.84, 45.19], [-8.53, 3.66, 45.38], [-6.81, 5.06, 45.15], [-0.83, 4.95, 45.39], [-8.47, 2.42, 43.51], [-6.09, 1.19, 42.96], [-1.34, 2.1, 42.81], [-8.52, 6.56, 42.29], [-8.47, 3.73, 40.5], [-8.48, 7.85, 40.5], [-1.91, 4.99, 40.49], [-5.53, 5.02, 40.49], [-8.49, 6.58, 38.68], [-1.37, 1.67, 38.1], [-6.11, 1.67, 38.09], [-8.49, 2.47, 37.51], [-8.47, 7.84, 35.69], [-8.48, 3.73, 35.69], [-6.66, 4.99, 35.69], [-0.78, 5.02, 35.69], [-8.49, 2.47, 33.87], [-6.12, 1.67, 33.29], [-1.36, 1.67, 33.29], [-8.49, 6.58, 32.71], [-8.47, 3.73, 30.89], [-8.48, 7.85, 30.89], [-1.91, 4.99, 30.89], [-5.53, 5.02, 30.89], [-8.52, 6.6, 29.05], [-1.36, 2.06, 28.52], [-6.16, 1.19, 28.4], [-8.48, 2.48, 27.96], [-8.6, 7.75, 25.97], [-8.62, 3.75, 26.13], [-6.8, 5.04, 26.02], [-0.88, 5.05, 26.06], [-8.76, 2.26, 24.54], [-5.77, 5.41, 23.85], [-0.99, 1.83, 47.06], [-3.48, 6.62, 47.23], [-3.81, 3.73, 45.19], [-3.78, 7.77, 45.38], [-2.06, 0.95, 45.15], [-5.58, 0.84, 45.39], [-3.73, 6.53, 43.51], [-1.34, 5.3, 42.96], [-6.09, 6.22, 42.81], [-3.77, 2.44, 42.29], [-3.72, 7.84, 40.5], [-3.73, 3.73, 40.5], [-6.66, 0.88, 40.49], [-0.78, 0.91, 40.49], [-3.74, 2.47, 38.68], [-6.12, 5.79, 38.1], [-1.36, 5.78, 38.09], [-3.74, 6.58, 37.51], [-3.72, 3.73, 35.69], [-3.73, 7.85, 35.69], [-1.91, 0.88, 35.69], [-5.53, 0.91, 35.69], [-3.74, 6.58, 33.87], [-1.37, 5.79, 33.29], [-6.11, 5.78, 33.29], [-3.74, 2.47, 32.71], [-3.72, 7.84, 30.89], [-3.73, 3.73, 30.89], [-6.66, 0.88, 30.89], [-0.78, 0.91, 30.89], [-3.77, 2.41, 29.11], [-6.15, 6.13, 28.45], [-1.37, 5.47, 28.47], [-3.75, 6.63, 27.96], [-3.86, 3.74, 26.29], [-3.78, 7.89, 26.13], [-2.05, 1.04, 26.02], [-5.62, 0.87, 25.97], [-3.46, 6.4, 24.49], [-2.54, 1.66, 23.77]], "relaxed_positions_A": [[-4.75, 2.74, 6.53], [-3.95, 1.27, 6.72], [-3.87, 4.17, 6.72], [-1.68, 2.78, 6.72], [-2.37, 1.37, 7.6], [-7.12, 4.11, 7.87], [-3.11, 0.09, 8.87], [-0.9, 1.37, 8.87], [-3.11, 2.65, 8.87], [-4.75, 2.74, 9.74], [-2.37, 1.37, 10.2], [-4.02, 4.0, 11.04], [-6.2, 2.74, 11.04], [-4.02, 1.48, 11.04], [-2.37, 4.11, 11.88], [-4.75, 2.74, 12.36], [-3.1, 2.85, 13.2], [-5.67, 4.11, 13.2], [-0.73, 1.26, 13.2], [-2.37, 1.37, 14.04], [-4.75, 0.0, 14.52], [-1.65, 2.63, 15.36], [-3.83, 1.37, 15.36], [-1.65, 0.11, 15.36], [-4.75, 2.74, 16.2], [-2.37, 1.37, 16.68], [-5.48, 1.48, 17.52], [-3.29, 2.74, 17.52], [-5.48, 4.0, 17.52], [-2.34, 4.11, 18.38], [-4.75, 2.74, 18.74], [-4.04, 1.32, 19.73], [-3.92, 4.04, 19.77], [-1.66, 2.84, 19.68], [-2.33, 1.36, 20.68], [-4.73, 8.22, 21.04], [-3.14, 0.09, 21.84], [-0.88, 1.4, 21.86], [-3.12, 2.69, 21.84], [-4.8, 2.77, 21.4], [-7.12, 6.86, 6.53], [-6.32, 5.38, 6.72], [-6.25, 0.06, 6.72], [-4.05, 6.89, 6.72], [-4.75, 5.48, 7.6], [-9.5, 8.23, 7.87], [-5.49, 4.2, 8.87], [-3.27, 5.48, 8.87], [-5.49, 6.76, 8.87], [-7.12, 6.85, 9.74], [-4.75, 5.48, 10.2], [-6.4, 8.11, 11.04], [-8.58, 6.85, 11.04], [-6.4, 5.6, 11.04], [-4.75, 8.23, 11.88], [-7.12, 6.85, 12.36], [-5.48, 6.97, 13.2], [-8.04, 8.23, 13.2], [-3.1, 5.37, 13.2], [-4.75, 5.48, 14.04], [-7.12, 4.11, 14.52], [-4.02, 6.74, 15.36], [-6.2, 5.48, 15.36], [-4.02, 4.22, 15.36], [-7.12, 6.85, 16.2], [-4.75, 5.48, 16.68], [-7.85, 5.6, 17.52], [-5.67, 6.85, 17.52], [-7.85, 8.11, 17.52], [-4.74, 8.2, 18.39], [-7.14, 6.85, 18.75], [-6.41, 5.45, 19.72], [-6.29, 8.16, 19.75], [-4.03, 6.98, 19.67], [-4.73, 5.52, 20.71], [-7.19, 4.14, 20.99], [-5.58, 4.24, 21.83], [-3.23, 5.44, 21.76], [-5.5, 6.8, 21.82], [-7.18, 6.9, 21.4], [-9.5, 2.74, 6.53], [-8.69, 1.27, 6.72], [-8.62, 4.17, 6.72], [-6.43, 2.78, 6.72], [-7.12, 1.37, 7.6], [-2.37, 4.11, 7.87], [-7.86, 0.09, 8.87], [-5.65, 1.37, 8.87], [-7.86, 2.65, 8.87], [-9.5, 2.74, 9.74], [-7.12, 1.37, 10.2], [-8.77, 4.0, 11.04], [-1.45, 2.74, 11.04], [-8.77, 1.48, 11.04], [-7.12, 4.11, 11.88], [-9.5, 2.74, 12.36], [-7.85, 2.85, 13.2], [-0.92, 4.11, 13.2], [-5.48, 1.26, 13.2], [-7.12, 1.37, 14.04], [-9.5, 0.0, 14.52], [-6.4, 2.63, 15.36], [-8.58, 1.37, 15.36], [-6.4, 0.11, 15.36], [0.0, 2.74, 16.2], [-7.12, 1.37, 16.68], [-0.73, 1.48, 17.52], [-8.04, 2.74, 17.52], [-0.73, 4.0, 17.52], [-7.15, 4.11, 18.38], [-9.5, 2.74, 18.87], [-8.77, 1.26, 19.67], [-8.58, 4.13, 19.66], [-6.31, 2.84, 19.74], [-7.19, 1.38, 20.76], [-0.06, 0.02, 21.06], [-7.97, 0.11, 21.87], [-5.63, 1.33, 21.8], [-7.87, 2.72, 21.74], [-9.43, 2.76, 22.46], [-2.37, 6.86, 6.53], [-1.57, 5.38, 6.72], [-1.5, 0.06, 6.72], [-8.8, 6.89, 6.72], [-9.5, 5.48, 7.6], [-4.75, 8.23, 7.87], [-0.74, 4.2, 8.87], [-8.02, 5.48, 8.87], [-0.74, 6.76, 8.87], [-2.37, 6.85, 9.74], [-0.0, 5.48, 10.2], [-1.65, 8.11, 11.04], [-3.83, 6.85, 11.04], [-1.65, 5.6, 11.04], [0.0, 8.23, 11.88], [-2.37, 6.85, 12.36], [-0.73, 6.97, 13.2], [-3.29, 8.23, 13.2], [-7.85, 5.37, 13.2], [0.0, 5.48, 14.04], [-2.37, 4.11, 14.52], [-8.77, 6.74, 15.36], [-1.45, 5.48, 15.36], [-8.77, 4.22, 15.36], [-2.37, 6.85, 16.2], [-9.5, 5.48, 16.68], [-3.1, 5.6, 17.52], [-0.92, 6.85, 17.52], [-3.1, 8.11, 17.52], [-0.01, 0.03, 18.4], [-2.36, 6.85, 18.86], [-1.64, 5.36, 19.69], [-1.46, 8.23, 19.69], [-8.7, 6.92, 19.79], [-0.05, 5.47, 20.81], [-2.33, 4.11, 21.01], [-0.79, 4.16, 21.89], [-8.01, 5.46, 21.85], [-0.8, 6.83, 21.89], [-2.45, 6.82, 22.45], [-5.73, 5.95, 47.09], [-8.21, 2.52, 47.27], [-8.55, 7.85, 45.23], [-8.51, 3.67, 45.41], [-6.8, 5.07, 45.18], [-0.82, 4.96, 45.42], [-8.46, 2.43, 43.54], [-6.08, 1.2, 42.99], [-1.33, 2.12, 42.84], [-8.5, 6.57, 42.32], [-8.46, 3.74, 40.53], [-8.46, 7.86, 40.53], [-1.89, 5.01, 40.53], [-5.52, 5.03, 40.53], [-8.48, 6.59, 38.71], [-1.35, 1.68, 38.13], [-6.1, 1.68, 38.12], [-8.48, 2.48, 37.55], [-8.46, 7.85, 35.73], [-8.46, 3.75, 35.72], [-6.64, 5.01, 35.72], [-0.77, 5.03, 35.72], [-8.48, 2.48, 33.9], [-6.1, 1.68, 33.32], [-1.35, 1.68, 33.32], [-8.48, 6.59, 32.74], [-8.46, 3.74, 30.92], [-8.46, 7.86, 30.92], [-1.89, 5.01, 30.92], [-5.52, 5.03, 30.92], [-8.5, 6.6, 29.1], [-1.35, 2.11, 28.55], [-6.12, 1.21, 28.42], [-8.46, 2.48, 27.98], [-8.6, 7.77, 26.06], [-8.61, 3.74, 26.15], [-6.79, 5.05, 26.04], [-0.87, 5.04, 26.08], [-8.7, 2.25, 24.55], [-5.76, 5.39, 23.87], [-0.98, 1.84, 47.09], [-3.47, 6.63, 47.27], [-3.8, 3.74, 45.23], [-3.76, 7.79, 45.41], [-2.05, 0.96, 45.18], [-5.57, 0.85, 45.42], [-3.71, 6.54, 43.54], [-1.33, 5.31, 42.99], [-6.08, 6.23, 42.84], [-3.75, 2.46, 42.32], [-3.71, 7.85, 40.53], [-3.71, 3.75, 40.53], [-6.64, 0.89, 40.53], [-0.77, 0.92, 40.53], [-3.73, 2.48, 38.71], [-6.1, 5.8, 38.13], [-1.35, 5.79, 38.12], [-3.73, 6.59, 37.55], [-3.71, 3.74, 35.73], [-3.71, 7.86, 35.72], [-1.89, 0.89, 35.72], [-5.52, 0.92, 35.72], [-3.73, 6.59, 33.9], [-1.35, 5.8, 33.32], [-6.1, 5.79, 33.32], [-3.73, 2.48, 32.74], [-3.71, 7.85, 30.92], [-3.71, 3.75, 30.92], [-6.64, 0.89, 30.92], [-0.77, 0.92, 30.92], [-3.75, 2.42, 29.14], [-6.13, 6.18, 28.49], [-1.35, 5.43, 28.49], [-3.74, 6.63, 27.98], [-3.85, 3.73, 26.31], [-3.77, 7.89, 26.14], [-2.04, 1.04, 26.02], [-5.61, 0.86, 25.98], [-3.45, 6.4, 24.51], [-2.56, 1.63, 23.76]], "largest_force_eV_per_A": 0.043}, "notes_on_the_results": {"warnings": ["Ag₂BaGeS₄'s bare levels, and so the dipole, are those of its partly filled plane, and may be far from a real surface's. So may the line-up, where the crystals hardly bond.", "The joined cell has rearranged, moving an atom of Al in Al₂O₃ by 1.3 Å and an atom of Ag in Ag₂BaGeS₄ by 1.2 Å, and another search could end elsewhere.", "The crystals have begun to react or mix, and the values include that. These atoms have lost at least half of their shortest bonds to their own crystal, and are bonded to the other: 1 Ag of Ag₂BaGeS₄ (from S to O)."]}, "run_times": ["structure search with the learned potential PET-MAD and D3 (240 atoms): 785 s on 16 vCPUs (AMD EPYC).", "r²SCAN+rVV10 potentials and edges of a bulk crystal in our DFT code, 2 runs (8 to 10 atoms): 5 to 8 s each on 16 vCPUs (AMD EPYC).", "HSE06 band edges of a bulk crystal in our DFT code, 2 runs (8 to 10 atoms): 12 to 20 s each on 16 vCPUs (AMD EPYC, Intel Xeon).", "r²SCAN+rVV10 relaxation of a slab in our DFT code, 3 runs (80 to 240 atoms): 58 to 633 s each on 16 vCPUs (AMD EPYC, Intel Xeon).", "r²SCAN+rVV10 single point of a slab in our DFT code, 3 runs (80 to 240 atoms): 48 to 273 s each on 16 vCPUs (AMD EPYC)."]}